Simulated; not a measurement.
{"material": "Pm-3m PbTiO₃(110) on Pnma Ca₃SiO(100)", "family": "junctions of semiconductors and insulators", "design": {"substrate": "Ca3SiO", "film": "PbTiO3 Pm-3m", "fit": 1}, "method": "One abrupt interface between two stoichiometric slabs in vacuum, at 0 K, with the film strained to the substrate. Indices are on the axes of each space group's standard setting. Each crystal was relaxed beforehand in r²SCAN+rVV10 in VASP. The learned potential PET-MAD ranked its faces and endings, and with D3 chose the arrangement, and but for magnetic metals and some other magnets set the film's thinning and inner displacements and each slab's far face, which DFT holds as they are. r²SCAN+rVV10 in our DFT code (PAW, 480 eV, dipole correction) relaxed up to 6 Å on each side of the interface, and the same atoms of each slab alone, for up to three pairs of endings. The values are those of the pair with the highest work of separation less the cost of its two cuts, which is the potential's less what the bare slabs gain in DFT. Band edges are those of the unstrained bulk crystals in HSE06, plus any spin–orbit shift from r²SCAN in VASP, lined up by the atoms' potentials in each slab's middle, and followed to the interface along any field there.", "check_against_measurements": {"summary": "The valence offsets were compared with published measurements on 103 pairs, whatever face was measured, and the conduction offsets on 40, many of them derived from measured gaps. They were 0.91 and 0.93 eV off (root mean square). Half of the valence offsets were within 0.38 eV, but 19 missed by over 1 eV, and the worst by 3.9 eV. Sorted afterwards, those with a face that is said to be made neutral by a partly filled plane, or with a warning of a field, did no better than predicting no change, and those with a gap of over 6 eV were about 1.2 eV off. The work and the dipole are unchecked. About a fifth of the library was added after this comparison: most of its magnets, ordered alloys and semimetals, every crystal of over 24 atoms, and those with Pr, Nd or a noble gas.", "properties": {"valence offset": {"bar": "missed, with a mean error in a change of 0.92 eV, against a bar of 0.35 and 1.76 for predicting no change", "least_change_taken_as_resolved": "0.95 eV"}, "conduction offset": {"bar": "missed, with a mean error in a change of 0.70 eV, against a bar of 0.35 and 1.42 for predicting no change", "least_change_taken_as_resolved": "0.95 eV"}}}, "warnings": ["Nothing tests how far the two crystals would react in time, or whether this interface could be grown. Other faces, endings or oxygen contents can give very different values."], "caution": "Some of these results are doubtful; see the notes after them.", "substrate": {"formula": "Ca3SiO", "space_group": "Pnma", "lattice_lengths_A": [6.632, 9.374, 6.652], "face": "(100)", "cells_in_the_ending": 1, "outer_planes_before_relaxing": "Ca₂, Ca₂Si₂O₂ at 1.6 Å (the cut goes through a plane of Ca₄, and leaves it partly filled, with Ca₂)", "on_the_relaxed_bare_face": "each element's outermost atom lies at a depth of 0.0 Å for Ca, 1.2 Å for O and 1.4 Å for Si", "hse06_gap_eV": 0.55, "r2scan_rvv10_gap_without_spin_orbit_coupling_eV": 0.27, "spin_orbit_coupling_included": false, "bare_ionisation_energy_eV": 1.94, "bare_electron_affinity_eV": 1.39}, "film": {"formula": "PbTiO3", "space_group": "Pm-3m", "lattice_lengths_A": [3.93, 3.93, 3.93], "face": "(110)", "cells_in_the_ending": 1, "outer_planes_before_relaxing": "O, PbTiO at 1.4 Å, O₂ at 2.8 Å (the cut goes through a plane of O₂, and leaves it partly filled, with O)", "on_the_relaxed_bare_face": "each element's outermost atom lies at a depth of 0.0 Å for Pb, 0.6 Å for O and 1.7 Å for Ti", "note": "The lattice lengths are the unstrained crystal's, and the bare levels the strained film's.", "hse06_gap_eV": 2.71, "r2scan_rvv10_gap_without_spin_orbit_coupling_eV": 1.91, "spin_orbit_coupling_included": true, "bare_ionisation_energy_eV": 5.95, "bare_electron_affinity_eV": 3.24}, "fit": "3 cells of PbTiO₃(110) on 1 of Ca₃SiO(100), with [1-11] along [001], in 62.4 Å² and 175 atoms; the film is strained by −2.3% and −2.6% in the plane and +1.9% along its normal", "values": {"valence_offset_eV": -2.89, "conduction_offset_eV": -0.74, "work_of_separation_J_per_m2": 1.82, "shortest_distance_across_A": 2.28, "interface_dipole_eV": 1.12, "alignment": "a broken gap (type III), with the lower conduction edge in PbTiO₃ and the higher valence edge in Ca₃SiO"}, "standard_errors": {"work_of_separation_J_per_m2": 0.01, "valence_offset_eV": 0.2, "conduction_offset_eV": 0.2, "interface_dipole_eV": 0.2}, "definitions": {"valence_offset_eV": "The film's valence edge less the substrate's.", "conduction_offset_eV": "The film's conduction edge less the substrate's.", "work_of_separation_J_per_m2": "The energy to part the interface into two relaxed slabs, with the film still strained.", "shortest_distance_across_A": "The shortest distance between an atom of the substrate and one of the film.", "interface_dipole_eV": "How far joining raises the film's levels against the substrate's, from where a common vacuum level puts them.", "standard_errors": "Rough allowances for tied endings, a field in a slab, charge in r²SCAN's bands or a semimetal's gap on the k-mesh. They aren't statistical, and leave out the method's own error."}, "search": ["the learned potential PET-MAD, with D3's dispersion, relaxed 64 placings of 3 pairs of endings, and has a work of separation of 1.98 J/m² for this one", "Ca₃SiO ends, before relaxing and in one cell of its face, in Ca₂, Ca₂Si₂O₂ at 1.6 Å (the cut goes through a plane of Ca₄, and leaves it partly filled, with Ca₂)", "PbTiO₃ ends, before relaxing and in one cell of its face, in O, PbTiO at 1.4 Å, O₂ at 2.8 Å (the cut goes through a plane of O₂, and leaves it partly filled, with O)"], "other_endings": ["in the same DFT with Ca₃SiO ending in Ca₂, Ca₂Si₂O₂ at 1.7 Å (the cut goes through a plane of Ca₄, and leaves it partly filled, with Ca₂), which ranks 0.02 J/m² behind: valence offset −2.89 eV, conduction offset −0.73 eV, dipole +1.11 eV and work of separation 1.84 J/m², with a bare ionisation energy of 1.95 eV for Ca₃SiO and O–Ca nearest across (its joined cell's furthest atom, of Pb, moved 2.58 Å; less sure, for a field in a slab, charge in r²SCAN's own bands, a rearranged joined cell, a rearranged bare slab and the start of a reaction or of mixing)", "in the same DFT with Ca₃SiO ending in Ca₂, Ca₂Si₂O₂ at 1.7 Å (the cut goes through a plane of Ca₄, and leaves it partly filled, with Ca₂), which ranks 0.14 J/m² behind: valence offset −2.84 eV, conduction offset −0.68 eV, dipole +1.18 eV and work of separation 1.72 J/m², with a bare ionisation energy of 1.93 eV for Ca₃SiO and O–Ca nearest across (its joined cell's furthest atom, of O, moved 2.42 Å; less sure, for a field in a slab, charge in r²SCAN's own bands, a rearranged joined cell, a rearranged bare slab and the start of a reaction or of mixing)", "another pair of endings ties with the first, in this ranking or in the potential's alone, so its values could have come first"], "bonding": "shortest distance across 2.28 Å (O–Ca, the film's atom first); contacts within 1.17 times their covalent radii and 0.7 Å of both atoms' shortest: O–Ca 12.8 per nm² at 2.28–2.38 Å, Pb–Si 1.6 per nm² at 2.56 Å", "structure": {"cell_A": [[6.652, 0.0, 0.0], [0.0, 9.374, 0.0], [0.0, 0.0, 57.6]], "symbols": "Ca Ca Si Ca O O Ca Si Ca Ca Ca Ca Si Ca O O Ca Si Ca Ca Ca Ca Si Ca O O Ca Si Ca Ca Ca Ca Si Ca O O Ca Si Ca Ca Ca Ca Si Ca O O Ca Si Ca Ca Ca Ca Si Ca O O Ca Si Ca Ca Ca Ca Si Ca O O Ca Si Ca Ca O Pb Ti O O O Pb Ti O O O Pb Ti O O O Pb Ti O O O Pb Ti O O O Pb Ti O O O Pb Ti O O O Pb Ti O O O Pb Ti O O O Pb Ti O O O Pb Ti O O O Pb Ti O O O Pb Ti O O O Pb Ti O O O Pb Ti O O O Pb Ti O O O Pb Ti O O O Pb Ti O O O Pb Ti O O O Pb Ti O O O Pb Ti O O", "substrate_atoms": 70, "positions_from_the_learned_potential_A": [[5.48, 0.03, 7.17], [5.48, 4.66, 7.17], [6.5, 7.04, 8.56], [3.09, 2.35, 8.3], [3.5, 4.66, 8.37], [3.5, 0.02, 8.38], [3.34, 7.03, 8.41], [6.56, 2.34, 8.61], [1.52, 9.28, 9.82], [1.51, 4.78, 9.82], [4.82, 0.14, 10.25], [4.82, 4.54, 10.25], [3.28, 7.03, 11.7], [0.23, 2.34, 11.73], [6.65, 4.68, 11.73], [6.65, 0.0, 11.73], [6.48, 7.03, 11.7], [3.29, 2.34, 11.77], [1.71, 9.22, 13.31], [1.71, 4.84, 13.31], [5.03, 0.16, 13.4], [5.03, 4.53, 13.4], [0.0, 7.03, 15.0], [3.11, 2.34, 15.01], [3.33, 4.69, 15.01], [3.33, 0.0, 15.01], [3.54, 7.03, 15.02], [6.65, 2.34, 15.03], [1.62, 9.22, 16.63], [1.62, 4.84, 16.63], [4.95, 0.16, 16.72], [4.95, 4.53, 16.72], [3.32, 7.03, 18.31], [0.22, 2.34, 18.33], [0.0, 4.69, 18.33], [0.0, 0.0, 18.33], [6.43, 7.03, 18.33], [3.33, 2.34, 18.34], [1.71, 9.22, 19.94], [1.71, 4.84, 19.94], [5.03, 0.16, 20.03], [5.03, 4.53, 20.03], [0.0, 7.03, 21.63], [3.11, 2.34, 21.64], [3.33, 4.69, 21.64], [3.33, 0.0, 21.64], [3.54, 7.03, 21.65], [6.65, 2.34, 21.66], [1.62, 9.22, 23.26], [1.62, 4.84, 23.26], [4.95, 0.16, 23.35], [4.95, 4.53, 23.35], [3.34, 7.02, 24.81], [0.19, 2.34, 24.9], [6.65, 4.69, 24.92], [0.0, 9.37, 24.88], [6.44, 7.04, 24.97], [3.32, 2.35, 24.88], [1.78, 9.22, 26.6], [1.79, 4.86, 26.53], [5.1, 0.08, 26.77], [5.08, 4.62, 26.78], [0.04, 7.14, 28.09], [3.3, 2.39, 28.55], [3.24, 4.68, 28.24], [3.37, 9.31, 28.17], [3.74, 6.93, 28.53], [0.16, 2.4, 27.85], [2.25, 9.12, 30.06], [1.36, 5.14, 29.81], [5.54, 0.08, 50.43], [1.0, 0.94, 49.39], [4.44, 0.86, 49.31], [2.96, 8.94, 49.54], [3.0, 1.88, 48.0], [5.22, 0.31, 47.76], [3.26, 8.73, 46.35], [2.11, 2.51, 46.52], [0.83, 1.07, 46.45], [5.3, 0.25, 45.04], [3.09, 1.82, 45.04], [0.87, 1.03, 43.63], [4.19, 1.03, 43.63], [3.08, 8.85, 43.63], [3.09, 1.81, 42.21], [5.3, 0.25, 42.21], [3.09, 8.84, 40.79], [1.98, 2.59, 40.79], [0.87, 1.03, 40.8], [5.3, 0.25, 39.38], [3.09, 1.82, 39.38], [0.87, 1.03, 37.96], [4.19, 1.03, 37.96], [3.08, 8.85, 37.96], [3.09, 1.81, 36.5], [5.26, 0.26, 36.49], [3.2, 8.81, 35.23], [1.95, 2.55, 35.19], [0.8, 1.06, 35.14], [5.16, 0.27, 33.71], [2.91, 1.91, 33.61], [6.24, 1.41, 30.15], [3.96, 1.06, 32.39], [2.91, 8.88, 32.27], [3.49, 1.59, 30.69], [1.1, 3.21, 50.43], [3.22, 4.07, 49.39], [0.01, 3.99, 49.31], [5.17, 2.69, 49.54], [5.21, 5.0, 48.0], [0.78, 3.44, 47.76], [5.48, 2.48, 46.35], [4.33, 5.63, 46.52], [3.04, 4.19, 46.45], [0.87, 3.37, 45.04], [5.3, 4.94, 45.04], [3.09, 4.16, 43.63], [6.41, 4.16, 43.63], [5.3, 2.6, 43.63], [5.3, 4.94, 42.21], [0.87, 3.38, 42.21], [5.3, 2.59, 40.79], [4.19, 5.72, 40.79], [3.08, 4.16, 40.8], [0.87, 3.37, 39.38], [5.3, 4.94, 39.38], [3.09, 4.16, 37.96], [6.41, 4.16, 37.96], [5.3, 2.6, 37.96], [5.35, 4.94, 36.46], [0.94, 3.4, 36.58], [5.34, 2.43, 35.16], [4.29, 5.69, 35.13], [3.15, 4.14, 34.97], [0.82, 3.56, 33.91], [5.2, 5.22, 33.44], [3.2, 4.04, 32.54], [6.54, 4.01, 32.47], [5.15, 2.75, 32.46], [0.76, 3.33, 31.06], [3.32, 6.33, 50.43], [5.44, 7.19, 49.39], [2.23, 7.11, 49.31], [0.74, 5.82, 49.54], [0.78, 8.12, 48.0], [3.0, 6.56, 47.76], [1.05, 5.61, 46.35], [6.54, 8.76, 46.52], [5.26, 7.32, 46.45], [3.09, 6.5, 45.04], [0.87, 8.07, 45.04], [5.3, 7.28, 43.63], [1.98, 7.28, 43.63], [0.87, 5.72, 43.63], [0.87, 8.06, 42.21], [3.09, 6.5, 42.21], [0.87, 5.72, 40.79], [6.41, 8.84, 40.79], [5.3, 7.28, 40.8], [3.09, 6.5, 39.38], [0.87, 8.07, 39.38], [5.3, 7.28, 37.96], [1.98, 7.28, 37.96], [0.87, 5.72, 37.96], [0.85, 8.04, 36.47], [3.06, 6.45, 36.5], [0.95, 5.75, 35.31], [6.45, 8.84, 34.99], [5.21, 7.34, 35.13], [2.97, 6.48, 33.71], [0.67, 7.99, 33.53], [5.48, 7.27, 32.19], [2.04, 7.18, 32.38], [0.66, 5.82, 31.96], [2.76, 6.88, 30.65]], "relaxed_positions_A": [[5.48, 0.03, 7.17], [5.48, 4.66, 7.17], [6.5, 7.04, 8.56], [3.09, 2.35, 8.3], [3.5, 4.66, 8.37], [3.5, 0.02, 8.38], [3.34, 7.03, 8.41], [6.56, 2.34, 8.61], [1.52, 9.28, 9.82], [1.51, 4.78, 9.82], [4.82, 0.14, 10.25], [4.82, 4.54, 10.25], [3.28, 7.03, 11.7], [0.23, 2.34, 11.73], [6.65, 4.68, 11.73], [6.65, 0.0, 11.73], [6.48, 7.03, 11.7], [3.29, 2.34, 11.77], [1.71, 9.22, 13.31], [1.71, 4.84, 13.31], [5.03, 0.16, 13.4], [5.03, 4.53, 13.4], [0.0, 7.03, 15.0], [3.11, 2.34, 15.01], [3.33, 4.69, 15.01], [3.33, 0.0, 15.01], [3.54, 7.03, 15.02], [6.65, 2.34, 15.03], [1.62, 9.22, 16.63], [1.62, 4.84, 16.63], [4.95, 0.16, 16.72], [4.95, 4.53, 16.72], [3.32, 7.03, 18.31], [0.22, 2.34, 18.33], [0.0, 4.69, 18.33], [0.0, 0.0, 18.33], [6.43, 7.03, 18.33], [3.33, 2.34, 18.34], [1.71, 9.22, 19.94], [1.71, 4.84, 19.94], [5.03, 0.16, 20.03], [5.03, 4.53, 20.03], [0.0, 7.03, 21.63], [3.11, 2.34, 21.64], [3.33, 4.69, 21.64], [3.33, 0.0, 21.64], [3.54, 7.03, 21.65], [6.65, 2.34, 21.66], [1.62, 9.22, 23.26], [1.62, 4.84, 23.26], [4.95, 0.16, 23.35], [4.95, 4.53, 23.35], [3.34, 7.02, 24.84], [0.17, 2.34, 24.88], [6.65, 4.69, 24.93], [0.0, 9.37, 24.9], [6.47, 7.04, 24.95], [3.33, 2.35, 24.92], [1.77, 9.25, 26.6], [1.8, 4.82, 26.52], [5.08, 0.08, 26.74], [5.08, 4.61, 26.78], [0.07, 7.14, 28.03], [3.32, 2.39, 28.56], [3.25, 4.69, 28.25], [3.36, 9.31, 28.18], [3.73, 6.94, 28.52], [0.19, 2.41, 27.85], [2.24, 9.13, 30.06], [1.34, 5.14, 29.8], [5.55, 0.08, 50.44], [1.01, 0.94, 49.4], [4.45, 0.86, 49.32], [2.97, 8.93, 49.55], [3.01, 1.87, 48.01], [5.23, 0.31, 47.77], [3.27, 8.73, 46.36], [2.12, 2.5, 46.53], [0.84, 1.06, 46.46], [5.31, 0.24, 45.05], [3.1, 1.81, 45.05], [0.88, 1.02, 43.64], [4.2, 1.02, 43.64], [3.09, 8.84, 43.64], [3.1, 1.8, 42.22], [5.31, 0.25, 42.22], [3.1, 8.84, 40.8], [1.99, 2.59, 40.8], [0.88, 1.03, 40.81], [5.31, 0.24, 39.39], [3.1, 1.81, 39.39], [0.88, 1.02, 37.97], [4.2, 1.02, 37.97], [3.09, 8.84, 37.97], [3.11, 1.8, 36.5], [5.28, 0.25, 36.52], [3.17, 8.8, 35.23], [1.95, 2.55, 35.2], [0.83, 1.05, 35.15], [5.16, 0.26, 33.74], [2.92, 1.91, 33.6], [6.24, 1.42, 30.14], [3.97, 1.05, 32.4], [2.92, 8.88, 32.26], [3.48, 1.6, 30.7], [1.11, 3.2, 50.44], [3.23, 4.06, 49.4], [0.02, 3.98, 49.32], [5.18, 2.68, 49.55], [5.22, 4.99, 48.01], [0.79, 3.43, 47.77], [5.49, 2.48, 46.36], [4.34, 5.63, 46.53], [3.05, 4.18, 46.46], [0.88, 3.37, 45.05], [5.31, 4.93, 45.05], [3.1, 4.15, 43.64], [6.42, 4.15, 43.64], [5.31, 2.59, 43.64], [5.31, 4.93, 42.22], [0.88, 3.37, 42.22], [5.31, 2.59, 40.8], [4.2, 5.71, 40.8], [3.09, 4.15, 40.81], [0.88, 3.37, 39.39], [5.31, 4.93, 39.39], [3.1, 4.15, 37.97], [6.42, 4.15, 37.97], [5.31, 2.59, 37.97], [5.36, 4.92, 36.47], [0.95, 3.4, 36.6], [5.32, 2.45, 35.17], [4.28, 5.68, 35.13], [3.17, 4.12, 34.99], [0.83, 3.56, 33.92], [5.22, 5.21, 33.48], [3.18, 4.01, 32.5], [6.54, 4.01, 32.48], [5.16, 2.75, 32.46], [0.79, 3.34, 31.08], [3.33, 6.33, 50.44], [5.45, 7.18, 49.4], [2.24, 7.11, 49.32], [0.75, 5.81, 49.55], [0.79, 8.12, 48.01], [3.01, 6.56, 47.77], [1.06, 5.6, 46.36], [6.55, 8.75, 46.53], [5.27, 7.31, 46.46], [3.1, 6.49, 45.05], [0.88, 8.06, 45.05], [5.31, 7.27, 43.64], [1.99, 7.27, 43.64], [0.88, 5.71, 43.64], [0.88, 8.05, 42.22], [3.1, 6.5, 42.22], [0.88, 5.71, 40.8], [6.42, 8.84, 40.8], [5.31, 7.28, 40.81], [3.1, 6.49, 39.39], [0.88, 8.06, 39.39], [5.31, 7.27, 37.97], [1.99, 7.27, 37.97], [0.88, 5.71, 37.97], [0.87, 8.04, 36.48], [3.08, 6.44, 36.52], [0.93, 5.76, 35.3], [6.43, 8.85, 35.01], [5.22, 7.33, 35.14], [2.97, 6.48, 33.71], [0.67, 7.99, 33.53], [5.44, 7.28, 32.22], [2.02, 7.17, 32.38], [0.66, 5.82, 31.96], [2.72, 6.89, 30.64]], "largest_force_eV_per_A": 0.017}, "notes_on_the_results": {"warnings": ["Ca₃SiO's bare levels, and so the dipole, are those of its partly filled plane, and may be far from a real surface's. So may the line-up, where the crystals hardly bond.", "The slab of PbTiO₃ carries a field, by which its levels are put 0.29 eV lower at the interface than in its middle. The values are less sure for that.", "In the slab of PbTiO₃, the elements' potentials have shifted from the bulk's by amounts that differ by 0.26 eV, and their mean places its edges.", "PbTiO₃'s bare levels, and so the dipole, are those of its partly filled plane, and may be far from a real surface's. So may the line-up, where the crystals hardly bond.", "In r²SCAN's narrower gaps the two crystals' bands overlap, so charge that passes between them may make the offsets too small.", "The joined cell has rearranged, moving an atom of Pb in PbTiO₃ by 2.6 Å, and another search could end elsewhere.", "The crystals have begun to react or mix, and the values include that. These atoms have lost at least half of their shortest bonds to their own crystal, and are bonded to the other: 1 Pb of PbTiO₃ (from O to Si).", "Alone, the slab of PbTiO₃ has rearranged, moving an atom of Pb by 1.7 Å. Its bare levels are that slab's, and the work is measured against it."]}, "run_times": ["structure search with the learned potential PET-MAD and D3 (175 atoms): 539 s on 16 vCPUs (Intel Xeon).", "r²SCAN+rVV10 potentials and edges of a bulk crystal in our DFT code, 2 runs (5 to 20 atoms): 6 to 7 s each on 16 vCPUs (AMD EPYC).", "HSE06 band edges of a bulk crystal in our DFT code (20 atoms): 9 s on 60 vCPUs (AMD EPYC).", "HSE06 band edges of a bulk crystal in our DFT code (5 atoms): 5 s on 16 vCPUs (AMD EPYC).", "r²SCAN+rVV10 relaxation of a slab in our DFT code, 4 runs (105 to 175 atoms): 130 to 1,027 s each on 16 vCPUs (AMD EPYC, Intel Xeon).", "r²SCAN+rVV10 single point of a slab in our DFT code, 4 runs (105 to 175 atoms): 75 to 251 s each on 16 vCPUs (AMD EPYC, Intel Xeon).", "r²SCAN+rVV10 relaxation of a slab in our DFT code, 3 runs (70 atoms): 297 to 686 s each on 16 vCPUs (Intel Xeon).", "r²SCAN+rVV10 single point of a slab in our DFT code, 3 runs (70 atoms): 78 to 111 s each on 16 vCPUs (AMD EPYC)."]}